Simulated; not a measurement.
{"title": "Ordered monolayers of R–NH₂ (R = 1H,1H,2H,2H-perfluorodecyl) on bare Ru(10-10)", "method": "Plane-wave PAW DFT in VASP 6.6.1, at 0 K with no vibrations. rev-vdW-DF2 relaxed the structures, and r²SCAN+rVV10, optB88-vdW and BEEF-vdW are single points on those. The three vdW-DFs use VASP's recommended PAW datasets at 500 eV, and r²SCAN+rVV10 harder ones at 600 eV. The single points have real-space projectors, a dipole correction and on a metal a finer mesh of k-points than the relaxations. Smearing is Gaussian, of 0.15 eV on a metal and otherwise 0.03, and energies are extrapolated to none. At each density, rigid molecules with extended chains were packed from random starts, the learned potential PET-MAD-S with D3 relaxed and varied the best of those, and DFT relaxed the lowest few. The free molecule is the lowest of up to four conformers, with its chain extended.", "known_errors": "This kind of calculation missed our marks against measured monolayers, each of which was compared at its measured density, or else at the one with the lowest energy per molecule. For 33 layers the change of work function was off by 0.5 to 0.6 eV (69 to 87%, by the functional), mostly too negative, which is about as poor as guessing one value. Only 8 of those were measured from a clean face, and there rev-vdW-DF2 was off by 0.4 eV (56%). The tilts of 22 were off by 23° (109%), mostly too large. The thicknesses of 13 were off by 18%, and the densities of 18 by 19%, both mostly too small. The energies are unchecked. A second, harder search of 55 random layers found a packing over 0.1 eV lower for 3 of them, by up to 0.3 eV (16%). It moved their changes of work function, which depend strongly on the packing, by about 0.14 eV (12%) on average, and by up to 1.6 eV. Finer k-points moved 16 layers' energies by at most 0.02 eV (0.3% on average). The layer is a perfect crystal with at most three molecules in its cell, on a flat face. So small a cell can space the heads unevenly, which overstates a layer's crowding. A real layer has disordered chains, domains and pinholes, and may rebuild the face, as thiolates do on Cu, Ag and Au by binding adatoms. The search started from the stated form of the head, with acidic protons free to move, so another form may be lower. No barrier to forming the layer, or to its falling apart, was calculated. The energies leave out the entropy that a gas loses on binding, and any solvent, so they don't by themselves say which density forms. ", "face": {"name": "bare Ru(10-10)", "made": "The slab was cut from the bulk crystal, with 8 atomic layers. The lowest 4 are held at the bulk's places. It keeps the lattice constants of r²SCAN+rVV10, and was relaxed again in each layer's own cell.", "caveat": "In r²SCAN+rVV10 this slab is slightly lower with weak magnetic moments, which are probably an artefact of the functional. The values here are with no spin."}, "molecule": {"formula": "C₁₀H₆F₁₇N", "smiles": "NCCC(F)(F)C(F)(F)C(F)(F)C(F)(F)C(F)(F)C(F)(F)C(F)(F)C(F)(F)F", "R": "1H,1H,2H,2H-perfluorodecyl"}, "equation": "R–NH₂ → RNH₂*", "notation": "* marks what is on the face, and a negative energy is downhill from the clean face and the gas. A tilt is from the face's normal, and the thickness runs from the clean face's highest atom to each molecule's highest, both other than H, and is averaged over the cell's molecules. The change of work function is that of the vacuum level over the face, against that under the slab.", "layers": [{"molecules_per_nm²": 3.49, "area_per_molecule_Å²": 28.7, "molecules_in_the_cell": 2, "k_points": "4×8", "energy_of_the_equation_per_molecule_eV": {"rev-vdW-DF2": -1.96, "r²SCAN+rVV10": -2.27, "BEEF-vdW": -1.75}, "energy_per_area_in_rev-vdW-DF2_eV_per_nm²": -6.8, "change_of_work_function_eV": {"rev-vdW-DF2": -1.6, "r²SCAN+rVV10": -1.62, "BEEF-vdW": -1.49}, "work_function_of_the_clean_slab_eV": {"rev-vdW-DF2": 5.04, "r²SCAN+rVV10": 4.83, "BEEF-vdW": 4.96}, "tilt_of_each_tail_degrees": [33, 27], "thickness_Å": 13.7, "gauche_bonds_within_the_cell's_tails": 1, "each_molecule's_bonds_to_the_face_Å": ["N–Ru 2.19", "N–Ru 2.21"], "packings_relaxed_with_the_potential": 80, "DFT's_other_packings_above_it_eV_per_molecule": [0.01, 0.01], "notes_on_the_results": {"doubts": ["optB88-vdW gave no energy, since one of its runs didn't converge or stopped."]}}, {"molecules_per_nm²": 2.91, "area_per_molecule_Å²": 34.4, "molecules_in_the_cell": 1, "k_points": "6×8", "energy_of_the_equation_per_molecule_eV": {"rev-vdW-DF2": -2.09, "r²SCAN+rVV10": -2.41, "optB88-vdW": -2.57, "BEEF-vdW": -1.83}, "energy_per_area_in_rev-vdW-DF2_eV_per_nm²": -6.1, "change_of_work_function_eV": {"rev-vdW-DF2": -0.95, "r²SCAN+rVV10": -0.95, "optB88-vdW": -0.94, "BEEF-vdW": -0.85}, "work_function_of_the_clean_slab_eV": {"rev-vdW-DF2": 5.05, "r²SCAN+rVV10": 4.84, "optB88-vdW": 5.04, "BEEF-vdW": 4.96}, "tilt_of_each_tail_degrees": [46], "thickness_Å": 11.9, "gauche_bonds_within_the_cell's_tails": 0, "each_molecule's_bonds_to_the_face_Å": ["N–Ru 2.20"], "packings_relaxed_with_the_potential": 80, "DFT's_other_packings_above_it_eV_per_molecule": [0.04, 0.12]}, {"molecules_per_nm²": 2.49, "area_per_molecule_Å²": 40.1, "molecules_in_the_cell": 2, "k_points": "4×6", "energy_of_the_equation_per_molecule_eV": {"rev-vdW-DF2": -2.1, "optB88-vdW": -2.52, "BEEF-vdW": -1.84}, "energy_per_area_in_rev-vdW-DF2_eV_per_nm²": -5.2, "change_of_work_function_eV": {"rev-vdW-DF2": -1.3, "optB88-vdW": -1.31, "BEEF-vdW": -1.22}, "work_function_of_the_clean_slab_eV": {"rev-vdW-DF2": 5.04, "r²SCAN+rVV10": 4.83, "optB88-vdW": 5.04, "BEEF-vdW": 4.95}, "tilt_of_each_tail_degrees": [52, 49], "thickness_Å": 11.0, "gauche_bonds_within_the_cell's_tails": 0, "each_molecule's_bonds_to_the_face_Å": ["N–Ru 2.19", "N–Ru 2.20"], "packings_relaxed_with_the_potential": 80, "DFT's_other_packings_above_it_eV_per_molecule": [0.03, 0.09], "doubts": ["Some of these results are doubtful; see the notes after them."], "notes_on_the_results": {"doubts": ["r²SCAN+rVV10 gave no energy, since one of its runs didn't converge or stopped."]}}], "between_the_densities": {"molecules_per_nm²_with_the_lowest_energy_per_molecule": {"rev-vdW-DF2": 2.49, "BEEF-vdW": 2.49}, "one_density_is_within_0.05_eV_of_the_lowest_in_every_method": true, "energy_of_each_added_molecule_eV": {"from 2.49 to 2.91 per nm²": {"rev-vdW-DF2": -2.0, "BEEF-vdW": -1.8}, "from 2.91 to 3.49 per nm²": {"rev-vdW-DF2": -1.3, "BEEF-vdW": -1.3}}, "note": "An added molecule's energy is a small difference between two layers, which magnifies their errors several times."}, "structure_of_one_layer": {"molecules_per_nm²": 3.49, "cell_Å": [[-10.788, 4.252, 0.0], [-2.697, -4.252, 0.0], [0.0, 0.0, 42.0]], "atoms_Å": ["Ru -2.70 -3.19 1.00 held", "Ru -1.35 -1.06 1.78 held", "Ru -12.14 1.06 3.34 held", "Ru -10.79 3.19 4.11 held", "Ru -10.79 1.07 5.73", "Ru -9.43 3.19 6.49", "Ru -9.44 1.06 8.05", "Ru -8.09 3.18 8.71", "Ru -10.79 1.06 1.00 held", "Ru -9.44 3.19 1.78 held", "Ru -9.44 1.06 3.34 held", "Ru -8.09 3.19 4.11 held", "Ru -8.09 1.06 5.73", "Ru -9.44 -1.06 6.49", "Ru -6.74 1.05 8.05", "Ru -8.09 -1.06 8.78", "Ru -8.09 1.06 1.00 held", "Ru -9.44 -1.06 1.78 held", "Ru -6.74 1.06 3.34 held", "Ru -8.09 -1.06 4.11 held", "Ru -5.40 1.07 5.72", "Ru -6.74 -1.06 6.49", "Ru -4.04 1.08 8.05", "Ru -5.36 -1.06 8.72", "Ru -5.39 1.06 1.00 held", "Ru -6.74 -1.06 1.78 held", "Ru -4.05 1.06 3.34 held", "Ru -5.39 -1.06 4.11 held", "Ru -2.70 1.06 5.72", "Ru -4.05 -1.06 6.49", "Ru -4.05 -3.20 8.04", "Ru -2.73 -1.07 8.72", "Ru -2.70 1.06 1.00 held", "Ru -4.05 -1.06 1.78 held", "Ru -4.05 -3.19 3.34 held", "Ru -2.70 -1.06 4.11 held", "Ru -2.69 -3.19 5.72", "Ru -1.35 -1.06 6.48", "Ru -12.14 1.07 8.04", "Ru -10.79 3.18 8.78", "N -2.67 -4.83 10.91", "C -3.32 -5.76 11.88", "C -4.73 -5.35 12.26", "C -4.77 -3.98 12.92", "F -4.76 -2.99 11.94", "F -3.64 -3.76 13.70", "C -6.02 -3.65 13.80", "F -6.10 -2.28 13.92", "F -7.14 -4.07 13.11", "C -6.05 -4.26 15.25", "F -6.03 -5.62 15.14", "F -4.93 -3.86 15.91", "C -7.30 -3.83 16.11", "F -7.29 -2.47 16.20", "F -8.42 -4.23 15.45", "C -7.34 -4.42 17.57", "F -6.20 -4.04 18.22", "F -7.38 -5.78 17.49", "C -8.58 -3.93 18.41", "F -9.72 -4.32 17.77", "F -8.55 -2.57 18.49", "C -8.64 -4.48 19.88", "F -8.70 -5.84 19.84", "F -7.51 -4.10 20.55", "C -9.87 -3.98 20.72", "F -11.03 -4.29 20.11", "F -9.82 -4.58 21.92", "F -9.81 -2.64 20.90", "H -1.67 -4.74 11.12", "H -3.06 -3.89 10.94", "H -2.70 -5.85 12.78", "H -3.37 -6.75 11.40", "H -5.40 -5.31 11.38", "H -5.14 -6.10 12.95", "N -8.03 -1.33 10.97", "C -9.25 -0.95 11.70", "C -9.14 -1.10 13.23", "C -10.49 -0.94 13.90", "F -11.29 -2.03 13.59", "F -11.16 0.18 13.41", "C -10.42 -0.80 15.45", "F -10.04 -2.02 15.94", "F -9.44 0.12 15.75", "C -11.73 -0.35 16.17", "F -11.94 0.98 15.93", "F -12.79 -1.05 15.65", "C -11.69 -0.61 17.73", "F -11.90 -1.94 17.93", "F -10.44 -0.29 18.19", "C -12.74 0.21 18.54", "F -13.97 0.02 17.97", "F -12.41 1.54 18.45", "C -12.83 -0.16 20.07", "F -11.62 0.10 20.64", "F -13.10 -1.49 20.19", "C -13.94 0.62 20.86", "F -13.80 1.96 20.64", "F -15.16 0.22 20.40", "C -13.92 0.40 22.41", "F -12.80 0.92 22.96", "F -14.99 1.03 22.93", "F -13.99 -0.92 22.71", "H -7.82 -2.34 11.07", "H -7.20 -0.81 11.30", "H -10.07 -1.58 11.30", "H -9.48 0.10 11.43", "H -8.77 -2.11 13.50", "H -8.43 -0.37 13.64"]}, "run_times": ["rev-vdW-DF2 relaxation of a molecule in VASP, with the learned potential PET-MAD-S choosing the steps, 2 runs (34 atoms): 573 to 950 s each on 32 vCPUs (AMD EPYC, Intel Xeon).", "single points of a molecule in VASP, in rev-vdW-DF2, optB88-vdW, BEEF-vdW (34 atoms): 1,063 s on 32 vCPUs (AMD EPYC).", "single points of a molecule in VASP, in r²SCAN+rVV10 (34 atoms): 461 s on 32 vCPUs (AMD EPYC).", "search over packings with the learned potential PET-MAD-S and D3, 2 runs (108 to 124 atoms): 528 to 864 s each on 32 vCPUs (AMD EPYC, Intel Xeon).", "rev-vdW-DF2 relaxation in VASP, with the learned potential PET-MAD-S choosing the steps, 12 runs (56 to 124 atoms): 2,047 to 22,438 s each on 32 vCPUs (AMD EPYC, Intel Xeon).", "rev-vdW-DF2 relaxation in VASP, with the learned potential PET-MAD-S choosing the steps, 4 runs (24 to 40 atoms): 1,474 to 3,009 s each on 16 vCPUs (AMD EPYC, Intel Xeon).", "single points in VASP, in rev-vdW-DF2, optB88-vdW, BEEF-vdW, 6 runs (56 to 124 atoms): 4,408 to 18,372 s each on 32 vCPUs (AMD EPYC, Intel Xeon).", "single points in VASP, in r²SCAN+rVV10, 5 runs (24 to 108 atoms): 3,759 to 17,413 s each on 32 vCPUs (Intel Xeon).", "single points in VASP, in rev-vdW-DF2, with spin, 3 runs (58 to 124 atoms): 1,325 to 7,839 s each on 32 vCPUs (AMD EPYC, Intel Xeon).", "single points in VASP, in rev-vdW-DF2, optB88-vdW, BEEF-vdW, 2 runs (24 to 40 atoms): 4,546 to 18,435 s each on 16 vCPUs (AMD EPYC, Intel Xeon).", "search over packings with the learned potential PET-MAD-S and D3 (58 atoms): 370 s on 16 vCPUs (AMD EPYC).", "single points in VASP, with no result as it ran out of memory: 5,955 s on 32 vCPUs (AMD EPYC).", "single points in VASP, with no result as it ran out of memory: 4,044 s on 60 vCPUs (Intel Xeon)."]}